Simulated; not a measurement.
{"reaction": "Sc(Me-amd)Cp2 + H → Sc(CH3NC(CH3)NCH2)Cp2 + H2", "what": "Abstraction in the gas: H takes H from C.", "abbreviations": {"Me-amd": "N,N'-dimethylacetamidinate, C4H9N2", "Cp": "cyclopentadienyl, C5H5"}, "about": "One reaction of two uncharged molecules in the gas. The first is a precursor for atomic layer or chemical vapour deposition, a fragment of one or the product of its earlier exchanges, and the other a co-reactant, etchant, by-product or radical that it may meet. Such reactions run where doses overlap, and are only analogues of those on a surface. The reaction was listed by rule, so the same pair may react faster in another way, and its molecules may never have been made. Each is taken as a monomer, though some, such as BH3 and many of Al's, dimerise. Formulas show which atoms are joined, and no multiple bonds.", "method": {"program": "PySCF 2.15.1, in Gaussian basis sets with density fitting. Elements beyond Kr have scalar-relativistic core potentials, and lighter ones no relativity.", "search": "The learned potential OrbMol-v2 searched each molecule's shapes, conformers and spins. It sought the path from random guesses with the bonds half made, and by drawing the free molecules together, and followed each saddle down on both sides. Isomers of one complex are taken to interconvert freely.", "structures": "The lowest few forms of each molecule and the lowest path's saddles were relaxed in ωB97X-D3(BJ), in def2-TZVP with def2-SVP on C and H. So were that path's intermediates, and the reactants' complex and the deepest one where the potential binds them by over 34 kJ/mol, in one whole spin. That functional also gave the harmonic vibrations (by finite differences), the dipoles, the Mayer bond orders and the Hirshfeld charges, whose free atoms are spherical, spin-restricted Hartree–Fock ones.", "energies": "Single points on those structures in def2-TZVPD, with no counterpoise correction. ωB97M-V is the main method, and each molecule has the spin that is lowest in it. Open shells are unrestricted, and so is a singlet saddle, pair's complex or molecule with a partly filled d shell, where ωB97X-D3(BJ) finds that lower. Those states were tested for stability only in that functional, from which the others start. The d⁰ molecules of Cr, Ru and Os were tested too, unless a doubt says otherwise, but are taken as open shells only where all four functionals prefer that by 8 kJ/mol or more, since exact exchange favours it. Other singlet molecules are restricted and untested. r²SCAN has no exact exchange, and usually puts barriers too low. Spin–orbit coupling is left out, but for the levels of free O, OH and halogen atoms, which are from separate first-order PBE0 runs in our DFT code.", "thermal_terms": "Ideal gases at 1 bar, of rigid rotors with unscaled harmonic vibrations, each in one conformer. The entropy of modes under about 100 cm⁻¹ is damped by Grimme's formula. All the methods share these terms.", "rates": "Transition-state theory from the free reactants over each saddle, with Eckart's tunnelling. That is in series with their meeting, as hard spheres 5 Å across, and with the products' parting, by detailed balance with such a meeting (or for a single product, with its falling apart at kT/h). They're forward rates, in the limit of high pressure, with any complex in a steady state. An error of 10 kJ/mol changes one eightfold at 300 °C. The shared entropies' error can be tenfold too, and isn't in the spread."}, "known_errors": ["Against measurements on small molecules, ωB97M-V missed three of our five marks. Its reaction enthalpies are off by 7 kJ/mol on average (8%) in 27 cases with no transition metal, which passed, and by 20 (24%) in 14 with one, which missed. Its 16 rates of abstraction are off threefold on average, which passed. Its 12 other rates are off twentyfold, and their changes between like cases by 106%, which missed. The worst are its only two of transition metals: Ti(NMe2)4 with NH3 is ten million times too slow, for no known reason, and Fe(CO)4 with H2, which changes spin, 20,000 times too fast. Its 20 activation energies are off by 7 kJ/mol (42%), which missed. In that order CCSD(T), which lacks that Ti case, is off by 6%, 16%, elevenfold, eightfold and 21%. Four more cases have no calculated rate. Nearly all the rates are of silanes and germanes, and none is of Mo, W, Ru, Rh or Ir, nor of an exchange between centres, a silylation, an addition to an oxo or a transfer of O.", "In 47 random cases with a rate, most of them small, a separate search from other random starts gave one over ten times higher in 1 (2%), by 300,000 times, and over ten times lower in 2.", "DFT refines only the potential's lowest saddle for a stage, unless that fails. "], "molecules": {"Sc(Me-amd)Cp2": {"spin": "singlet", "reacting_bonds": ["C–H 1.11 Å, order 0.94"], "charges_e": ["Sc +0.42", "C -0.06"], "dipole_D": 2.59, "symmetry_number": 1}, "H": {"spin": "doublet", "dipole_D": 0.0, "symmetry_number": 1}, "Sc(CH3NC(CH3)NCH2)Cp2": {"spin": "doublet", "charges_e": ["Sc +0.42"], "dipole_D": 2.04, "symmetry_number": 1}, "H2": {"spin": "singlet", "reacting_bonds": ["H–H 0.76 Å, order 1.00"], "dipole_D": 0.0, "symmetry_number": 2}}, "reaction_enthalpy_at_298_K_kJ_mol": {"ωB97M-V": -74.3, "PW6B95-D3(BJ)": -84.2, "PBE0-D3(BJ)": -74.5, "r²SCAN-D4": -92.8, "range": "18.5 kJ/mol, 23% of their mean size", "signs": "agree"}, "of_which_zero_point_kJ_mol": -8.4, "reaction_entropy_at_298_K_J_mol_K": 8.3, "ωB97M-V_reaction_free_energy_at_1_bar_kJ_mol": {"100 °C": -77.9, "200 °C": -79.6, "300 °C": -81.6, "400 °C": -83.7}, "paths": [{"whole_spin": "doublet", "tries": 224, "path": "The lowest found. A lower one may exist.", "stages": [{"saddle_between": "the reactants' complex and the products' complex, by descents on the potential, whose saddle is like this one", "imaginary_mode_cm-1": "1074i", "enthalpy_over_the_free_reactants_at_298_K_kJ_mol": {"ωB97M-V": 8.1, "PW6B95-D3(BJ)": -4.3, "PBE0-D3(BJ)": -7.8, "r²SCAN-D4": -24.7, "range": "32.8 kJ/mol, 292% of their mean size", "signs": "differ"}, "of_which_zero_point_kJ_mol": -4.1, "entropy_at_298_K_J_mol_K": -109.8, "parting": ["C–H 1.24 Å, order 0.65"], "forming": ["H–H 1.11 Å, order 0.30"], "charge_on_the_first_reactants_atoms_e": 0.06, "spin_on_them": 0.46, "structure_Å": "Sc 0.00 0.00 0.00; C -0.97 1.50 -2.96; H -1.89 2.08 -3.16; H -0.71 0.94 -3.88; H -0.16 2.23 -2.79; N -1.07 0.65 -1.80; C -1.98 -0.30 -1.68; C -3.03 -0.62 -2.71; H -2.96 0.04 -3.59; H -4.04 -0.52 -2.28; H -2.91 -1.66 -3.04; N -1.88 -0.99 -0.54; C -2.68 -2.11 -0.27; H -2.33 -3.08 -0.96; H -2.56 -2.47 0.76; H -3.75 -2.01 -0.52; C 2.31 -0.27 -0.79; H 2.91 0.62 -1.00; C 1.49 -0.97 -1.72; H 1.34 -0.70 -2.76; C 0.90 -2.06 -1.05; H 0.20 -2.77 -1.48; C 1.35 -2.04 0.30; H 1.07 -2.75 1.08; C 2.24 -0.95 0.45; H 2.75 -0.66 1.37; C 0.84 1.68 1.61; H 1.90 1.91 1.61; C 0.21 0.66 2.37; H 0.70 -0.03 3.06; C -1.18 0.69 2.06; H -1.94 0.01 2.46; C -1.40 1.71 1.12; H -2.35 1.95 0.65; C -0.15 2.32 0.83; H 0.01 3.14 0.13; H -2.01 -3.92 -1.61"}], "lowest_complexes_found": [{"what": "the reactants' complex", "enthalpy_over_the_free_reactants_at_298_K_kJ_mol": {"ωB97M-V": 0.8, "PW6B95-D3(BJ)": 0.2, "PBE0-D3(BJ)": -0.1, "r²SCAN-D4": -0.2, "range": "1.0 kJ/mol, of values near zero", "signs": "too near zero to tell"}, "entropy_at_298_K_J_mol_K": -65.0, "parting": ["C–H 1.10 Å, order 0.96"], "forming": ["H–H 3.30 Å, order 0.00"], "charge_on_the_first_reactants_atoms_e": -0.01, "spin_on_them": 0.02}]}], "rates": {"°C": [100, 200, 300, 400], "log10_rate_constant_cm3_per_molecule_and_s": {"ωB97M-V": [-12.9, -12.6, -12.3, -12.1], "PW6B95-D3(BJ)": [-11.5, -11.4, -11.4, -11.3], "PBE0-D3(BJ)": [-11.0, -11.0, -11.0, -11.0], "r²SCAN-D4": [-9.0, -9.3, -9.5, -9.7], "range": [3.9, 3.3, 2.8, 2.4]}, "ωB97M-V_log10_chance_per_collision": [-4.3, -4.0, -3.8, -3.6], "ωB97M-V_limited_at_300_°C_by": "a saddle", "ωB97M-V_tunnelling_factor_at_the_highest_saddle": [2.0, 1.5, 1.3, 1.2]}, "run_times": ["search over shapes, conformers and spins, with the learned potential OrbMol-v2, 2 runs (35 to 36 atoms): 279 to 373 s each on 16 vCPUs (AMD EPYC).", "ωB97X-D3(BJ) relaxations and vibrations, and single points in four functionals, in PySCF, 2 runs (35 to 36 atoms): 10,709 to 16,741 s each on 16 vCPUs (AMD EPYC, Intel Xeon).", "ωB97X-D3(BJ) relaxations and vibrations, and single points in four functionals, in PySCF, 2 runs (1 to 2 atoms): 3 to 8 s each on 4 vCPUs (AMD EPYC).", "search over shapes, conformers and spins, with the learned potential OrbMol-v2 (2 atoms): 12 s on 4 vCPUs (Intel Xeon).", "search for a reaction's path, with the learned potential OrbMol-v2, 2 runs (37 atoms): 2,975 to 3,046 s each on 16 vCPUs (AMD EPYC).", "ωB97X-D3(BJ) saddle search and vibrations, and single points in four functionals, in PySCF (37 atoms): 14,270 s on 16 vCPUs (AMD EPYC).", "ωB97X-D3(BJ) relaxation of a complex, its vibrations, and single points in four functionals, in PySCF (37 atoms): 13,866 s on 16 vCPUs (AMD EPYC)."]}